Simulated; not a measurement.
{"formula": "RbNaGeO3", "space_group": "Pna2_1", "property": "effective masses", "method": {"name": "r²SCAN without spin–orbit coupling or phonons, as the bare bands' conductivity masses, averaged over each edge's carriers at 300 K", "program": "The DFT code and BoltzTraP2 26.3.1", "known_error": "We have no test on bands as narrow as its holes', whose masses depend strongly on the functional, and whose real carriers often hop as small polarons, while in our tests the electrons' masses of 12 semiconductors were 8% off HSE06's."}, "notes": ["A carrier's mass is the harmonic mean over directions.", "The distance to the next band is the least at one k-point, among the states within 0.1 eV of the edge.", "Coordinates of k are in the reciprocal axes of the conventional cell.", "The remaining notes are on the crystal's structure and ground state.", "The gap in r²SCAN is typically 20 to 30% too narrow, by our tests."], "structure": {"cell": {"a": 7.113, "b": 10.776, "c": 4.804}, "sites": [["Rb", "4a", 0.1207, 0.2312, 0], ["Na", "4a", 0.1253, 0.9208, 0.0129], ["Ge", "4a", 0.1232, 0.5545, 0.974], ["O", "4a", 0.0811, 0.5263, 0.6051], ["O", "4a", 0.1159, 0.7116, 0.0261], ["O", "4a", 0.1684, 0.9763, 0.5391]], "relaxed_in": "r²SCAN", "starting_structure": "a guess, made by putting other elements into another crystal's structure, and relaxing or resizing it with learned potentials"}, "values": {"electron_mass_mₑ": 0.43, "electron_masses_by_direction_mₑ": {"along c": 0.42, "along a": 0.43, "along b": 0.44}, "electron_density_of_states_mass_mₑ": 0.42, "effective_density_of_conduction_states_at_300_K_per_cm3": 6.9e+18, "conduction_bottom_at": "Γ", "distance_to_the_next_conduction_band_eV": 1.21, "hole_mass_mₑ": 6.7, "hole_masses_by_direction_mₑ": {"along a": 3.3, "along b": 13, "along c": 16}, "hole_density_of_states_mass_mₑ": 8.9, "effective_density_of_valence_states_at_300_K_per_cm3": 6.7e+20, "valence_top_at": "near k = (0, 0.29, 0)", "distance_to_the_next_valence_band_eV": 0.0}, "ground_state": {"method": "r²SCAN", "program": "dft", "energy_above_hull_meV_per_atom": 0, "magnetic_order": "none"}, "notes_on_the_results": {"notes": ["The valence band comes within 0.02 eV of its top at Γ too."]}, "run_times": {"this_property": ["r²SCAN single point with band energies, 6 runs (24 atoms, 36 k-points): from 17 s (bands at 101 k-points) to 54 s (bands at 320 k-points) on 16 vCPUs, summing to 3.4 min.", "r²SCAN single point with band energies (24 atoms, 36 k-points, bands at 1 k-point): 21 s on 4 vCPUs (Intel Xeon).", "BoltzTraP2, band interpolation and Boltzmann transport (24 atoms, 9 bands, 331 irreducible k-points): 12 s on 4 vCPUs (AMD EPYC).", "Together these used 56 vCPU-minutes."]}}